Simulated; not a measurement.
{"formula": "HfCrAs2", "space_group": "P-3m1", "property": "Bader charges", "method": {"name": "r²SCAN, with Bader's analysis of the density", "program": "our DFT code", "known_error": "In our tests on over 100 crystals, our DFT code's and VASP's mean charges of an element differed by 0.01 e in the median, and by about 0.3 e at most, in perchlorates, where our DFT code's match a calculation with all the electrons."}, "notes": ["A Bader charge is not an oxidation state: in a salt it's usually smaller, and in an alloy it also counts how the atoms share the space.", "Our own script averages the atoms' charges, and gives any maximum of the density on a bond between two like atoms of a non-metal or metalloid to those atoms.", "Electrons between the atoms, as in an electride, count as an atom's unless the density has a maximum there.", "The values leave out spin–orbit coupling.", "The remaining notes are on the crystal's structure and ground state.", "r²SCAN can give a metal moments that are too large, or that the real one lacks, and can choose the wrong order."], "structure": {"cell": {"a": 3.708, "c": 6.211}, "sites": [["Hf", "1a", 0, 0, 0], ["Cr", "1b", 0, 0, 0.5], ["As", "2d", "1/3", "2/3", 0.2709]], "relaxed_in": "r²SCAN", "starting_structure": "a guess, made by putting other elements into another crystal's structure, and relaxing or resizing it with learned potentials"}, "values": {"mean_charges_e": {"Hf": 1.7, "Cr": 0.98, "As": -1.34}, "mean_basin_volumes_Å3": {"Hf": 14.2, "Cr": 11.2, "As": 24.2}}, "ground_state": {"method": "r²SCAN", "program": "our DFT code", "energy_above_hull_meV_per_atom": 0, "magnetic_order": "antiferromagnetic"}, "run_times": {"this_property": ["Our DFT code, r²SCAN single point with Bader charges (8 atoms, 1,800 k-points, spin-polarised): 33 s on 16 vCPUs (AMD EPYC)."]}}